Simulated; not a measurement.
{"formula": "Cm4TiO4Se4", "space_group": "C2/m", "property": "orbital make-up of the electronic states", "method": {"name": "r²SCAN, with Löwdin's projections of the states", "program": "our DFT code", "known_error": "In our tests on 61 crystals, our DFT code and VASP agreed within 0.05 eV on a centre and 1 point on a share nine times in ten, but another choice of orbitals often changes a share by 10 to 60% of itself, and typically moves a centre by 0.1 eV, or by 0.3 for an early metal's d and 0.7 for a metal's p."}, "notes": ["Our DFT code projects the states on free atoms' orbitals, made orthogonal by Löwdin's method, and our own script averages over energy, so counts and shares are approximate.", "A shell's centre is the mean energy of the middle 80% of its filled states, over all its element's atoms, and its marks are the means around their 10% and 90% points. Its count includes its share of the bonds, so a formally empty shell has one too.", "What a shell has below the lowest energy that is counted, as in the 2s bands of N, O and F, is left out, so its count can be short.", "Energies are from the valence-band top, and states are counted down to −12 eV. A shell may have gaps between its marks, so its centre is a mean and needn't be a level. Weight in a distant band can pull a mark far out, and the centre too.", "In reality the 5f states of Cm are much changed by spin–orbit coupling and by correlation, which are left out, so their figures are only a rough guide.", "The shares of the highest filled and the lowest empty state are means over any states that are degenerate with them. Those within 0.3 eV can differ, since a flatter band nearby can outweigh that state.", "The rest of the states lies in shells that aren't named, such as most elements' outer s, or in no orbital, as between the atoms. Most metals' empty p shells aren't projected on, so their neighbours' counts and shares take in part of that weight.", "The d shell of Cm is wide enough to take in part of the neighbours' states, so its weight in the filled states can be too high.", "These states are calculated without spin–orbit coupling, which would split Se 4p.", "The remaining notes are on the crystal's structure and ground state.", "Nearly all the compounds of Cm from which the hull is built are copies of like elements' compounds, so a missing competing phase is likelier than usual.", "r²SCAN can choose the wrong magnetic order, or give one to a crystal that really has none."], "caution": "The crystal's structure or ground state is in some doubt; see the notes after the results.", "structure": {"cell": {"a": 16.139, "b": 3.803, "c": 9.78, "beta": 118.01}, "sites": [["Cm", "4i", 0.2241, 0, 0.3221], ["Cm", "4i", 0.4756, 0, 0.6681], ["Ti", "2a", 0, 0, 0], ["O", "4i", 0.0517, 0, 0.2188], ["O", "4i", 0.3171, 0, 0.5897], ["Se", "4i", 0.1159, 0, 0.6313], ["Se", "4i", 0.3818, 0, 0.9847]], "relaxed_in": "r²SCAN", "starting_structure": "a guess, made by putting other elements into another crystal's structure, with its cell estimated from like compounds, by learned potentials and a fit to DFT's volumes"}, "values": {"filled_shells": {"Cm 6d": {"electrons_per_atom": 1.4, "centre_eV": -3.4, "lower_mark_eV": -7.3, "upper_mark_eV": -1.1}, "Cm 5f": {"electrons_per_atom": 7.1, "centre_eV": -2.1, "lower_mark_eV": -3.1, "upper_mark_eV": -1.4}, "Ti 3d": {"electrons_per_atom": 2.2, "centre_eV": -3.33, "lower_mark_eV": -5.4, "upper_mark_eV": -1.4}, "O 2p": {"electrons_per_atom": 4.8, "centre_eV": -3.94, "lower_mark_eV": -5.2, "upper_mark_eV": -1.6}, "Se 4p": {"electrons_per_atom": 4.6, "centre_eV": -1.87, "lower_mark_eV": -3.6, "upper_mark_eV": -0.5}}, "shares_within_0.3_eV_of_the_valence_band_top_percent": {"Se 4p": 71, "Cm 5f": 11, "Cm 6d": 7, "O 2p": 7, "Ti 3d": 1, "the rest": 3}, "shares_within_0.3_eV_of_the_conduction_band_bottom_percent": {"Ti 3d": 78, "Se 4p": 13, "Cm 6d": 2, "Cm 5f": 1, "O 2p": 1, "the rest": 4}, "shares_of_the_highest_filled_state_percent": {"Se 4p": 69, "Cm 5f": 13, "Cm 6d": 9, "O 2p": 8, "the rest": 2}, "shares_of_the_lowest_empty_state_percent": {"Ti 3d": 83, "Se 4p": 7, "Cm 6d": 3, "Cm 5f": 1, "O 2p": 1, "the rest": 5}}, "ground_state": {"method": "r²SCAN", "program": "our DFT code", "energy_above_hull_meV_per_atom": 0, "magnetic_order": "antiferromagnetic"}, "notes_on_the_results": {"notes": ["The remaining notes are on the crystal's structure and ground state.", "The ground state's band edges weren't searched for again with spin–orbit coupling, so its gap with that may be too wide.", "At its size, the gap in r²SCAN is typically 20 to 40% too narrow, by our tests, and can be under half the real one."]}, "run_times": {"this_property": ["Our DFT code, r²SCAN single point with density of states (26 atoms, 4×4×4 k-mesh, 448-point k-mesh for the density of states, spin-polarised): 6.3 min on 16 vCPUs (Intel Xeon)."]}}